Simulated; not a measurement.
{"property": "local vibrational modes of a defect", "host": "β-Si₃N₄", "formula": "Si3N4", "defect": "C on a site of Si paired with Mg on a site of Si", "symbol": "C_Si–Mg_Si", "charge": "-1", "space_group_of_the_host": "P6_3/m", "series": ["Local modes of C on a site of Si paired with another defect, in β-Si₃N₄", "Local modes of C_Si–Mg_Si in β-Si₃N₄, by charge", "Local modes of C_Si–Mg_Si(-1) across hosts"], "method": "Every value is calculated by DFT, and not measured, in the plane-wave PAW program VASP 6.6.1, and is in the meta-GGA r²SCAN unless it's under another method's name. The cell has 84 sites, on the lattice of r²SCAN in our DFT code, with one mean-value k-point, a cutoff of 500 eV and the PAW files C_GW_new, Mg, N_GW_new and Si. Its charge has a uniform background, and its forces no correction for that. Each run began with a rough one in PBEsol, from neutral atoms, whose mismatch in charge can set off a BRMIX warning there. The form and spin that it starts from were the lowest at this charge in HSE06, in a search of many sites, shapes and spins in our DFT code, on an earlier build, in which this charge is stable for some Fermi levels. That leaves out states whose carrier spreads into the host's bands. Such a search misses a lower form in about 4% of cases. r²SCAN relaxed that start, and moved the light atom (C#1) by ±0.02 Å along three axes. The other force constants began as the perfect supercell's in r²SCAN, with guessed springs for new bonds. Those that a local mode needs were then calculated, by further moves along it, until at least 95% of it lay along calculated moves. That analysis is by our own code. To compare methods, the screened hybrid HSE06 and the GGAs PBEsol and RPBE were each set to relax the defect in that cell, and to move it there along the highest of those modes, up to three (only the highest of a degenerate set), allowing for a small change in their shape. All keep that one lattice. Each method's own would change its values. There is no dispersion term, spin–orbit coupling, temperature or zero-point expansion of the lattice.", "lab_check": "For modes of heavier atoms, r²SCAN passed a check against 45 measured lines in semiconductors, with none in an oxide. It found no mode for one. Its harmonic values of the rest were 2.0% off on average and 9% at worst, and its changes between defects in one host were 8% off, with the right sign in 269 of the 270 that were over 3%. HSE06 was about 2% off, and PBEsol and RPBE 3 to 4% too low. Over both H and heavier atoms, 45 isotope shifts were 4.6% off. Most of the measured lines were read in abstracts, reviews and tables, and no mode in a gap of the host's bands was among them.", "known_error": "In 95 defects in oxides, nitrides and other crystals with wide gaps, a cell of about twice this size changed local modes by 0.5% on average and 2.6% at most, but for one that relaxed otherwise. A 2×2×2 k-mesh changed those of about 120 defects by 0.2% on average and 3% at most. Harder PAW files at 950 eV changed 115 defects' modes by 0.5% on average and 7% at most. Moving every atom changed three defects' by at most 0.2%. A mode near a band's edge can count as local in one cell and not in another, and one can be missed if it's weakly localised, above all in a gap, or if it lies mostly on a displaced neighbour. Under 1,000 cm⁻¹ HSE06's values, which come from its forces, are now and then rough. ", "definitions": "A local mode here lies outside the perfect crystal's phonon bands (over 1% above their top, or in a gap and 2.5% clear of them), and has at least 30% of its kinetic energy on the light atoms and their neighbours. The defect's other atoms may have modes of their own, which are given apart, and only where they were calculated and lie over 2% above the bands. The point group is that of the atoms within about 3 Å of the defect, to 0.05 Å. Modes that it makes degenerate are given as one, at their mean, since the cell's shape and its k-points can split them, and can lower the point group too. Wavenumbers are harmonic unless they're called anharmonic, and are for each element's commonest isotope. Whether a mode shows in infrared absorption or Raman scattering isn't calculated. A light atom's force constants and own wavenumbers are with every other atom held, along its three principal axes, and aren't lines of a spectrum. Its quartiles are those of the wavenumbers among which its kinetic energy along that axis is shared once all atoms move. Inside the host's bands these are rough, since they rest mostly on the perfect crystal's force constants, and are no sharp lines. A small v is a vacancy.", "notes": ["The partly guessed force constants suggest a further mode above the host's bands, on the defect's other atoms. It wasn't calculated, and may be false."], "structure_in_r²SCAN": {"shape": "One C lies 0.76 Å from a 4-fold site of Si, with 3 N at 1.32 to 1.41 Å. One Mg lies on a 4-fold site of Si, with 4 N at 1.93 to 2.01 Å. Those two atoms are 2.94 Å apart.", "point_group": "C1", "atoms_Å": {"C#1": "0.000 0.000 0.000", "N#2": "0.283 0.651 -1.111", "N#3": "-0.762 -1.179 -0.036", "N#4": "0.376 0.536 1.254", "Mg#5": "0.678 -0.287 -2.846", "Si#6": "0.392 2.344 -1.427", "Si#7": "-1.568 -1.840 1.395", "N#8": "2.147 -1.493 -0.182", "N#9": "2.212 -1.510 -2.814"}, "largest_force_left_eV/Å": 0.005}, "electrons_in_r²SCAN": {"net_spin_μB": 1, "moments_in_the_atoms'_spheres_μB": {"N#8": 0.48, "N#9": 0.2}, "least_gap_within_one_spin_at_the_k_point_eV": 1.44, "energies_of_other_net_spins_above_it_unrelaxed_eV": {"3 μB": 3.97}}, "top_of_the_host's_phonon_bands_in_r²SCAN": "1121 cm⁻¹, from the force constants of a perfect cell of 168 sites. Those lack the long-range field of the longest longitudinal optical waves, which may lie higher, or in a gap. Without that field a gap among the optical bands can also close, and a mode in it then isn't listed.", "local_modes": [{"r²SCAN_wavenumber_cm⁻¹": 1440, "degeneracy": 1, "lies": "28% above the host's phonon bands", "motion": "It mainly stretches N#2–C#1.", "shares_of_its_kinetic_energy": {"C#1": 0.59, "N#2": 0.36}, "moves_for_a_longest_of_1": {"C#1": "-0.23 -0.54 0.81", "N#2": "0.15 0.42 -0.58", "N#3": "0.03 0.05 -0.08", "N#4": "0.01 0.09 -0.07"}, "changes_of_bonds_with_those_moves": {"C#1–N#2": 1.72, "C#1–N#3": -0.61, "C#1–N#4": -0.48}, "direction_of_C#1's_move": "36° from the c axis", "isotopes_in_r²SCAN": [{"change": "¹³C in place of ¹²C at C#1", "wavenumber_cm⁻¹": 1408, "shift_cm⁻¹": -32.5}, {"change": "¹⁵N in place of ¹⁴N at N#2", "wavenumber_cm⁻¹": 1423, "shift_cm⁻¹": -16.9}], "by_method_cm⁻¹": {"r²SCAN": 1440, "HSE06": 1471, "PBEsol": 1445, "RPBE": 1439}, "methods'_range_as_%_of_their_mean": 2.2}, {"r²SCAN_wavenumber_cm⁻¹": 1207, "degeneracy": 1, "lies": "8% above the host's phonon bands", "shares_of_its_kinetic_energy": {"C#1": 0.5, "N#3": 0.14, "N#4": 0.07, "N#2": 0.02}, "moves_for_a_longest_of_1": {"C#1": "0.42 0.72 0.55", "N#2": "-0.01 -0.06 -0.18", "N#3": "-0.29 -0.39 -0.09", "N#4": "-0.11 -0.22 -0.25", "Si#7": "0.01 0.02 0.07", "N#8": "-0.05 -0.06 -0.01"}, "changes_of_bonds_with_those_moves": {"C#1–N#2": 0.13, "C#1–N#3": 1.34, "C#1–N#4": -1.2}, "direction_of_C#1's_move": "57° from the c axis", "isotopes_in_r²SCAN": [{"change": "¹³C in place of ¹²C at C#1", "wavenumber_cm⁻¹": 1186, "shift_cm⁻¹": -20.8}, {"change": "¹⁵N in place of ¹⁴N at N#3", "wavenumber_cm⁻¹": 1202, "shift_cm⁻¹": -5.2}], "by_method_cm⁻¹": {"r²SCAN": 1207, "HSE06": 1240, "PBEsol": 1215, "RPBE": 1208}, "methods'_range_as_%_of_their_mean": 2.7}, {"r²SCAN_wavenumber_cm⁻¹": 778, "degeneracy": 1, "lies": "in the gap between the host's phonon bands, from 735 to 854 cm⁻¹, but so near them that the longest longitudinal optical waves, which the cell lacks, may reach it", "motion": "It's mostly a motion of other atoms, with under a tenth of its kinetic energy on C#1.", "shares_of_its_kinetic_energy": {"N#2": 0.33, "N#3": 0.21, "Si#6": 0.15, "Si#7": 0.1, "C#1": 0.07, "N#9": 0.02}, "moves_for_a_longest_of_1": {"C#1": "-0.45 -0.13 0.16", "N#2": "0.24 -0.95 -0.22", "N#3": "-0.27 -0.29 0.69", "N#4": "0.14 0.17 -0.06", "Mg#5": "-0.10 0.09 0.07", "Si#6": "-0.05 0.47 -0.04", "Si#7": "0.20 0.13 -0.29", "N#8": "-0.08 0.02 -0.04", "N#9": "0.21 -0.17 -0.01"}, "isotopes_in_r²SCAN": [{"change": "¹³C in place of ¹²C at C#1", "wavenumber_cm⁻¹": 777, "shift_cm⁻¹": -1.9}], "by_method_cm⁻¹": {"r²SCAN": 778, "HSE06": 782, "PBEsol": 774, "RPBE": 779}, "methods'_range_as_%_of_their_mean": 1.0}], "light_atoms_in_r²SCAN": [{"atom": "C#1", "neighbours_Å": {"N#2": 1.318, "N#3": 1.404, "N#4": 1.415}, "principal_axes": [{"axis": "-0.24 -0.58 0.78", "force_constant_eV/Å²": 63.3, "own_wavenumber_cm⁻¹": 1197, "quartiles_cm⁻¹": [700, 1440, 1440]}, {"axis": "0.39 0.68 0.62", "force_constant_eV/Å²": 45.7, "own_wavenumber_cm⁻¹": 1017, "quartiles_cm⁻¹": [670, 1160, 1210]}, {"axis": "0.89 -0.45 -0.06", "force_constant_eV/Å²": 17.8, "own_wavenumber_cm⁻¹": 636, "quartiles_cm⁻¹": [470, 710, 710]}]}], "bonds_by_method_Å": {"C#1–N#2": {"r²SCAN": 1.318, "HSE06": 1.315, "PBEsol": 1.321, "RPBE": 1.323}}, "host_crystal": {"primitive_cell_Å": ["0.0000 0.0000 -2.9061", "3.8027 -6.5865 0.0000", "-7.6055 0.0000 0.0000"], "supercell_matrices": {"84 sites": [[2, 1, 0], [2, -1, -1], [-2, 0, -1]]}}, "run_times": ["r²SCAN relaxation, force constants and local modes, in VASP, in the small cell (84 atoms): 5,510 s on 16 vCPUs (AMD EPYC).", "HSE06 relaxation and displacements, in VASP, in the small cell (84 atoms): 3,535 s on 32 vCPUs (Intel Xeon).", "PBEsol relaxation and displacements, in VASP, in the small cell (84 atoms): 595 s on 16 vCPUs (Intel Xeon).", "RPBE relaxation and displacements, in VASP, in the small cell (84 atoms): 1,065 s on 16 vCPUs (Intel Xeon).", "r²SCAN single point at another spin, in VASP, in the small cell (84 atoms): 154 s on 16 vCPUs (AMD EPYC)."]}